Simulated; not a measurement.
{"material": "Pbcn V₂C(010) on P6₃/mmc BN(0001)", "family": "metals on semiconductors and insulators", "design": {"substrate": "BN", "film": "V2C", "fit": 1}, "method": "One abrupt interface between two stoichiometric slabs in vacuum, at 0 K, with the film strained to the substrate. Indices are on the axes of each space group's standard setting. Each crystal was relaxed beforehand in r²SCAN+rVV10 in VASP. The learned potential PET-MAD ranked its faces and endings, and with D3 chose the arrangement, and but for magnetic metals and some other magnets set the film's thinning and inner displacements and each slab's far face, which DFT holds as they are. r²SCAN+rVV10 in our DFT code (PAW, 480 eV, dipole correction) relaxed up to 6 Å on each side of the interface, and the same atoms of each slab alone, for up to three pairs of endings. The values are those of the pair with the highest work of separation less the cost of its two cuts, which is the potential's less what the bare slabs gain in DFT. Band edges are those of the unstrained bulk crystals in HSE06, plus any spin–orbit shift from r²SCAN in VASP, lined up by the atoms' potentials in each slab's middle, and followed to the interface along any field there.", "check_against_measurements": {"summary": "The barriers were compared with published measurements on 249 pairs, whatever face was measured and with a pair's two barriers related by its measured gap, and were 0.45 eV off for electrons and 0.53 for holes (root mean square), with the largest misses on wide gaps. Their differences between two substrates under one metal beat predicting none, though for electrons only narrowly without the gaps of over 5 eV, but those between two metals on one substrate didn't: they were 0.44 eV off against 0.38, though 70% of those measured at 0.2 eV or more had the right sign. The works were compared with those of 62 pairs, mostly from liquid drops on ceramics or glass and then raised by 28% (the median by which the solid metals' calculated surface energies exceed their liquids' measured surface tensions), and were 0.76 J/m² too high on average, most of all on nitrides, SiC and diamond, and their differences were worse than predicting none (1.04 against 0.54 J/m²). The dipole is unchecked. Where two metals' barriers were calculated to differ by 0.65 eV or more, the measured difference was typically a third of that, so a ranking of metals is the calculation's, and may not hold in real contacts. The 25 electron barriers that were calculated at 0.6 eV or less, with 1.5 eV or more for holes, were 0.5 eV too low on average. About a fifth of the library was added after this comparison: most of its magnets, ordered alloys and semimetals, every crystal of over 24 atoms, and those with Pr, Nd or a noble gas. Eleven electron barriers with those metals, seven of them Cr's, were then 0.77 eV off, or 0.43 without Cr on BN, which was 2.2 eV too low. Three more were stopped unfinished.", "properties": {"electron barrier": {"bar": "missed, with an error in a change of substrate of 0.63 eV, against a bar of 0.40 and 1.31 for predicting no change", "least_change_taken_as_resolved": "0.65 eV"}, "hole barrier": {"bar": "missed, with an error in a change of substrate of 0.80 eV, against a bar of 0.40 and 1.71 for predicting no change", "least_change_taken_as_resolved": "0.8 eV"}}, "failed": {"a barrier's change between two metals on one substrate": "an error of 0.44 eV, against a bar of 0.40 and 0.38 for predicting no change", "work of separation": "an error in a change of 1.04 J/m², against a bar of 0.45 and 0.54 for predicting no change"}}, "known_limit": "Against measurements of liquid metals on crystals with a gap, this method's works of separation did worse than predicting no change. They are those of ideal, clean faces, and can be many times the measured ones, above all on diamond, SiC and nitrides.", "warnings": ["Nothing tests how far the two crystals would react in time, or whether this interface could be grown. Other faces, endings or oxygen contents can give very different values."], "substrate": {"formula": "BN", "space_group": "P6_3/mmc", "lattice_lengths_A": [2.502, 2.502, 6.471], "face": "(0001)", "cells_in_the_ending": 1, "outer_planes_before_relaxing": "BN, BN at 3.2 Å", "on_the_relaxed_bare_face": "each element's outermost atom lies at a depth of 0.0 Å for B and 0.0 Å for N", "hse06_gap_eV": 5.52, "r2scan_rvv10_gap_without_spin_orbit_coupling_eV": 4.72, "spin_orbit_coupling_included": false, "bare_ionisation_energy_eV": 6.59, "bare_electron_affinity_eV": 1.07}, "film": {"formula": "V2C", "space_group": "Pbcn", "lattice_lengths_A": [4.504, 5.737, 4.997], "face": "(010)", "cells_in_the_ending": 1, "outer_planes_before_relaxing": "V₂C, V₂C at 1.5 Å, V₂C at 2.9 Å", "on_the_relaxed_bare_face": "each element's outermost atom lies at a depth of 0.0 Å for C and 0.2 Å for V", "note": "The lattice lengths are the unstrained crystal's, and the bare levels the strained film's.", "bare_work_function_eV": 3.85}, "fit": "1 cell of V₂C(010) on 4 of BN(0001), with [100] along [1-100], in 21.7 Å² and 78 atoms; the film is strained by +0.1% and −3.8% in the plane and +1.5% along its normal", "values": {"electron_barrier_eV": 2.43, "hole_barrier_eV": 3.09, "work_of_separation_J_per_m2": 1.05, "shortest_distance_across_A": 2.19, "interface_dipole_eV": 0.35}, "standard_errors": {"interface_dipole_eV": 0.09, "shortest_distance_across_A": 0.03}, "definitions": {"electron_barrier_eV": "The substrate's conduction edge less the Fermi level.", "hole_barrier_eV": "The Fermi level less the substrate's valence edge.", "work_of_separation_J_per_m2": "The energy to part the interface into two relaxed slabs, with the film still strained.", "shortest_distance_across_A": "The shortest distance between an atom of the substrate and one of the film.", "interface_dipole_eV": "How far joining raises the film's levels against the substrate's, from where a common vacuum level puts them.", "standard_errors": "Rough allowances for tied endings, a field in a slab, charge in r²SCAN's bands or a semimetal's gap on the k-mesh. They aren't statistical, and leave out the method's own error."}, "search": ["the learned potential PET-MAD, with D3's dispersion, relaxed 32 placings of 2 pairs of endings, and has a work of separation of 1.07 J/m² for this one", "BN ends, before relaxing and in one cell of its face, in BN, BN at 3.2 Å", "V₂C ends, before relaxing and in one cell of its face, in V₂C, V₂C at 1.5 Å, V₂C at 2.9 Å"], "other_endings": ["in the same DFT with V₂C ending in V₂C, V₂C at 1.4 Å, V₂C at 2.9 Å, which ranks 0.01 J/m² behind: electron barrier 2.42 eV, hole barrier 3.09 eV, dipole +0.18 eV and work of separation 1.06 J/m², with a bare work function of 3.67 eV for V₂C and V–N nearest across (its joined cell's furthest atom, of N, moved 0.36 Å)", "another pair of endings ties with the first, in this ranking or in the potential's alone, so its values could have come first"], "bonding": "shortest distance across 2.19 Å (V–N, the film's atom first); contacts within 1.17 times their covalent radii and 0.7 Å of both atoms' shortest: V–N 9.2 per nm² at 2.19–2.27 Å, V–B 18.4 per nm² at 2.62–2.74 Å", "structure": {"cell_A": [[0.0, 4.334, 0.0], [-5.005, 0.0, 0.0], [0.0, 0.0, 46.08]], "symbols": "B N B N B N B N B N B N B N B N B N B N B N B N B N B N B N B N B N B N B N B N B N B N B N B N V V C C V V V V C C V V V V C C V V V V C C V V V V C C V V", "substrate_atoms": 48, "positions_from_the_learned_potential_A": [[-2.49, 1.44, 7.1], [-1.23, 0.72, 7.1], [-1.26, 0.71, 10.42], [-2.51, 1.44, 10.42], [-2.5, 1.44, 13.79], [-1.25, 0.72, 13.79], [-1.25, 0.72, 17.02], [-2.5, 1.44, 17.02], [-2.42, 1.42, 20.36], [-1.17, 0.69, 20.36], [-1.08, 0.7, 23.72], [-2.35, 1.4, 23.81], [-3.74, 3.61, 7.1], [-2.49, 2.89, 7.1], [-2.51, 2.88, 10.42], [-3.76, 3.6, 10.42], [-3.75, 3.61, 13.79], [-2.5, 2.89, 13.79], [-2.5, 2.89, 17.02], [-3.75, 3.61, 17.02], [-3.67, 3.59, 20.36], [-2.42, 2.86, 20.36], [-2.36, 2.85, 23.71], [-3.58, 3.54, 23.56], [-4.99, 1.44, 7.1], [-3.74, 0.72, 7.1], [-3.76, 0.71, 10.42], [-0.01, 1.44, 10.42], [0.0, 1.44, 13.79], [-3.75, 0.72, 13.79], [-3.75, 0.72, 17.02], [0.0, 1.44, 17.02], [-4.92, 1.42, 20.36], [-3.67, 0.69, 20.35], [-3.65, 0.64, 24.01], [-4.85, 1.4, 23.51], [-1.23, 3.61, 7.1], [-4.99, 2.89, 7.1], [-0.01, 2.88, 10.42], [-1.26, 3.6, 10.42], [-1.25, 3.61, 13.79], [0.0, 2.89, 13.79], [0.0, 2.89, 17.02], [-1.25, 3.61, 17.02], [-1.17, 3.58, 20.36], [-4.92, 2.86, 20.36], [-4.82, 2.81, 23.57], [-1.07, 3.56, 23.74], [-4.84, 1.68, 38.79], [-3.13, 3.53, 38.79], [-1.48, 2.62, 38.98], [-3.98, 0.44, 37.49], [-2.35, 1.57, 37.45], [-0.61, 3.66, 37.44], [-3.1, 3.67, 36.05], [-4.87, 1.57, 36.05], [-1.48, 0.45, 36.0], [-3.98, 2.62, 34.56], [-0.6, 3.74, 34.51], [-2.36, 1.49, 34.51], [-4.87, 1.49, 33.16], [-3.1, 3.74, 33.16], [-1.48, 2.62, 33.12], [-3.99, 0.45, 31.66], [-2.35, 1.58, 31.61], [-0.62, 3.66, 31.61], [-3.11, 3.66, 30.27], [-4.86, 1.58, 30.27], [-1.48, 0.45, 30.21], [-3.99, 2.62, 28.78], [-0.61, 3.74, 28.71], [-2.36, 1.5, 28.72], [-4.83, 1.5, 27.35], [-3.13, 3.73, 27.35], [-1.48, 2.61, 27.29], [-3.98, 0.48, 25.81], [-2.3, 1.39, 25.93], [-0.66, 3.81, 25.92]], "relaxed_positions_A": [[-2.49, 1.44, 7.1], [-1.23, 0.72, 7.1], [-1.26, 0.71, 10.42], [-2.51, 1.44, 10.42], [-2.5, 1.44, 13.79], [-1.25, 0.72, 13.79], [-1.25, 0.72, 17.02], [-2.5, 1.44, 17.02], [-2.42, 1.44, 20.27], [-1.16, 0.72, 20.28], [-1.03, 0.75, 23.66], [-2.31, 1.46, 23.72], [-3.74, 3.61, 7.1], [-2.49, 2.89, 7.1], [-2.51, 2.88, 10.42], [-3.76, 3.6, 10.42], [-3.75, 3.61, 13.79], [-2.5, 2.89, 13.79], [-2.5, 2.89, 17.02], [-3.75, 3.61, 17.02], [-3.66, 3.61, 20.28], [-2.41, 2.89, 20.28], [-2.31, 2.91, 23.65], [-3.54, 3.62, 23.4], [-4.99, 1.44, 7.1], [-3.74, 0.72, 7.1], [-3.76, 0.71, 10.42], [-0.01, 1.44, 10.42], [0.0, 1.44, 13.79], [-3.75, 0.72, 13.79], [-3.75, 0.72, 17.02], [0.0, 1.44, 17.02], [-4.92, 1.44, 20.28], [-3.67, 0.72, 20.27], [-3.58, 0.72, 23.62], [-4.81, 1.46, 23.38], [-1.23, 3.61, 7.1], [-4.99, 2.89, 7.1], [-0.01, 2.88, 10.42], [-1.26, 3.6, 10.42], [-1.25, 3.61, 13.79], [0.0, 2.89, 13.79], [0.0, 2.89, 17.02], [-1.25, 3.61, 17.02], [-1.16, 3.61, 20.28], [-4.92, 2.89, 20.28], [-4.78, 2.89, 23.45], [-1.02, 3.62, 23.7], [-4.97, 1.65, 38.82], [-3.25, 3.5, 38.82], [-1.6, 2.59, 39.01], [-4.11, 0.41, 37.51], [-2.48, 1.53, 37.47], [-0.74, 3.63, 37.47], [-3.23, 3.64, 36.07], [-4.99, 1.54, 36.08], [-1.6, 0.42, 36.03], [-4.11, 2.59, 34.58], [-0.72, 3.71, 34.54], [-2.49, 1.46, 34.54], [-5.0, 1.46, 33.18], [-3.22, 3.71, 33.19], [-1.61, 2.59, 33.15], [-4.11, 0.42, 31.69], [-2.47, 1.55, 31.63], [-0.74, 3.63, 31.64], [-3.24, 3.62, 30.29], [-4.98, 1.55, 30.29], [-1.61, 0.42, 30.24], [-4.11, 2.58, 28.79], [-0.74, 3.7, 28.74], [-2.47, 1.46, 28.74], [-4.99, 1.46, 27.38], [-3.25, 3.7, 27.36], [-1.61, 2.59, 27.27], [-4.09, 0.44, 25.89], [-2.43, 1.37, 25.9], [-0.79, 3.83, 25.95]], "largest_force_eV_per_A": 0.07}, "run_times": ["structure search with the learned potential PET-MAD and D3 (78 atoms): 205 s on 16 vCPUs (Intel Xeon).", "r²SCAN+rVV10 potentials and edges of a bulk crystal in our DFT code (4 atoms): 3 s on 16 vCPUs (AMD EPYC).", "HSE06 band edges of a bulk crystal in our DFT code (4 atoms): 4 s on 16 vCPUs (AMD EPYC).", "r²SCAN+rVV10 relaxation of a slab in our DFT code, 5 runs (30 to 78 atoms): 28 to 760 s each on 16 vCPUs (Intel Xeon).", "r²SCAN+rVV10 single point of a slab in our DFT code, 5 runs (30 to 78 atoms): 38 to 142 s each on 16 vCPUs (Intel Xeon)."]}